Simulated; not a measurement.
{"property": "ideal tensile strength", "host": "RuSi", "host_structure": "B2", "load": "tension along [1 1 1]", "hydrostatic_pressure_GPa": 8, "series": ["The ideal strength of B2 RuSi in tension along [1 1 1], by pressure"], "definition": "The crystal is stretched along [1 1 1], which is z, with its atoms and the other five stresses relaxed. The x axis is along [1 -1 0]. The pressure, which is negative in tension, is applied first and kept. Strains are from that state, and stresses are beyond it. The ideal strength is the first peak of the true stress against the engineering strain, along a path that keeps the cell's periodicity and the symmetry that the load leaves. It is an upper bound for a crystal with no defects, and real ones usually fail far below it.", "method": "r²SCAN, PBEsol and RPBE each relaxed the crystal and followed its own path, in VASP 6.6.1 (a patched build), in a cell of 2 atoms with 6,750 k-points and Methfessel–Paxton smearing of 0.2 eV. All values are from plane waves to 600 eV and the PAW datasets Ru_sv_GW and Si. Stresses were corrected for the basis's Pulay stress. An optimiser of ours relaxed whatever the load's symmetry leaves free, until what was left should change the stress by about 1% or 0.02 GPa, though a point, even the peak, can be some 6% high where the crystal is about to give way. The highest point was then nudged, within that symmetry, and relaxed again more tightly. A fall of under 2% or 0.12 GPa isn't counted as a peak. The peak is the highest calculated point, so its strain can be off by half a step, and its stress can be about 2% low. The runs had no spin, and at the highest stress a start from parallel moments found no lower state. r²SCAN's path was tested near its highest stress, and further back if it was unstable there. The test took the phonons by finite displacements (Phonopy), at the 16 wavevectors of a supercell of 32 atoms with 200 k-points, and long waves in every direction from the elastic constants under that stress. It misses instabilities at other wavevectors, and any that has healed by that strain. Wavevectors are in the conventional cell's reciprocal vectors. A long wave's stiffness isn't given where a phonon at Γ is imaginary. There is no spin–orbit coupling, zero-point motion or temperature.", "known_errors": "Values of this sort haven't been checked against measurements. In a sample of cases, a finer k-mesh with less smearing moved most peaks by under 1%, but several metals' by up to 7%. Where a curve pauses, the mesh can also decide whether that pause counts as the first peak, and so change the value severalfold. Single points in a second code, our DFT code, on the same structures gave most peak stresses within 2%, and all over 1 GPa within 6%. A metal's first slope is less certain than its peak. ", "peak_stress_GPa": {"r2SCAN": 25.5, "PBEsol": 25.8, "RPBE": 22.4}, "agreement": "The methods span 3.4 GPa, or 14% of their mean size.", "strain_at_the_peak_percent": {"r2SCAN": 22.5, "PBEsol": 27.5, "RPBE": 27.5}, "how_the_path_ends": {"r2SCAN, PBEsol and RPBE": "The stress passes through a smooth peak."}, "earlier_instability": "In r²SCAN the path becomes unstable at about 8.8% strain and 18.2 GPa, which is 71% of its highest stress, by a soft phonon at q = (0, 0.5, 0.5). Beyond that the crystal would leave this path. It may fail there, or turn into a less symmetric form that carries more, which wasn't followed.", "unstrained_crystal": {"space_group": "Pm-3m (221)", "conventional_cell_to_which_the_indices_refer": {"r2SCAN": {"a_ang": 2.887}, "PBEsol": {"a_ang": 2.885}, "RPBE": {"a_ang": 2.918}}, "structure_r2SCAN": {"cell_ang": [[2.041, 1.179, 1.667], [-2.041, 1.179, 1.667], [0.0, -2.357, 1.667]], "atoms_ang": ["Ru 0.000 0.000 0.000", "Si 0.000 0.000 2.500"]}}, "path_r2SCAN": {"columns": ["strain_percent", "stress_GPa", "enthalpy_meV_per_atom", "volume_change_percent", "strain_along_x_percent", "strain_along_y_percent", "the_Ru–Si_bond_that_stretches_most_ang"], "rows": ["0.0 | 0.0 | 0.0 | 0.0 | 0.0 | 0.0 | 2.5", "1.0 | 2.48 | 0.9 | 0.3 | -0.4 | -0.4 | 2.525", "2.5 | 6.19 | 5.7 | 0.8 | -0.8 | -0.8 | 2.563", "5.0 | 11.8 | 22.3 | 1.7 | -1.6 | -1.6 | 2.625", "7.5 | 16.3 | 47.8 | 2.8 | -2.2 | -2.2 | 2.688", "10.0 | 19.9 | 80.1 | 3.8 | -2.9 | -2.9 | 2.75", "12.5 | 22.3 | 117.4 | 4.8 | -3.5 | -3.5 | 2.813", "15.0 | 23.9 | 157.6 | 5.9 | -4.0 | -4.0 | 2.875", "17.5 | 24.8 | 199.5 | 6.8 | -4.6 | -4.6 | 2.938", "20.0 | 25.3 | 242.0 | 7.8 | -5.2 | -5.2 | 3.0", "22.5 | 25.5 | 284.5 | 8.8 | -5.8 | -5.8 | 3.063", "25.0 | 25.4 | 326.7 | 9.7 | -6.3 | -6.3 | 3.125", "27.5 | 25.2 | 368.1 | 10.6 | -6.9 | -6.9 | 3.188", "30.0 | 25.0 | 408.8 | 11.5 | -7.4 | -7.4 | 3.25", "32.5 | 24.6 | 448.4 | 12.3 | -7.9 | -7.9 | 3.313"]}, "tests_of_stability_r2SCAN": {"columns": ["strain_percent", "lowest_phonon", "stiffness_of_the_softest_long_wave_GPa"], "rows": ["5.0 | 3.35 THz at q = (0, 0.5, 0.5) | 92.6", "7.5 | 1.88 THz at q = (0, 0.5, 0.5) | 83.6", "10.0 | 1.81i THz at q = (0, 0.5, 0.5) | –", "17.5 | 4.01i THz at q = (0, 0.5, 0.5) | –"]}, "path_PBEsol_strain_percent_and_stress_GPa": "0.0 0.0; 1.0 2.46; 2.5 6.21; 5.0 11.7; 7.5 16.2; 10.0 19.7; 12.5 22.2; 15.0 23.8; 17.5 24.8; 20.0 25.4; 22.5 25.6; 25.0 25.8; 27.5 25.8; 30.0 25.8; 32.5 25.5; 35.0 25.4; 37.5 25.2", "path_RPBE_strain_percent_and_stress_GPa": "0.0 0.0; 1.0 2.11; 2.5 5.32; 5.0 10.0; 7.5 13.9; 10.0 16.9; 12.5 19.0; 15.0 20.5; 17.5 21.3; 20.0 21.8; 22.5 22.1; 25.0 22.3; 27.5 22.4; 30.0 22.4; 32.5 22.2; 35.0 22.2; 37.5 22.0; 40.0 21.8", "at_the_highest_stress_r2SCAN": {"space_group": "R-3m (166)", "stresses_xx_yy_zz_yz_xz_xy_GPa_tension_positive": [0.04, 0.04, 25.5, 0.0, 0.0, 0.0], "bonds_in_the_cell_with_their_lengths_unstrained_and_here_ang": ["2 Ru–Si: 2.50 to 3.06", "3 Ru–Ru: 2.89 to 3.02", "3 Si–Si: 2.89 to 3.02", "6 Ru–Si: 2.50 to 2.44"], "structure": {"cell_ang": [[1.924, 1.111, 2.042], [-1.924, 1.111, 2.042], [0.0, -2.222, 2.042]], "atoms_ang": ["Ru 0.000 0.000 0.000", "Si 0.000 0.000 3.063"]}}, "run_times": ["r²SCAN relaxation of the crystal, in VASP, 2 runs (2 atoms): 73 to 210 s each on 16 vCPUs (AMD EPYC).", "r²SCAN relaxations along the path, in VASP (2 atoms): 923 s on 16 vCPUs (AMD EPYC).", "r²SCAN single point at the peak, and a trial of moments, in VASP (2 atoms): 92 s on 16 vCPUs (Intel Xeon).", "r²SCAN phonons and stiffness of the unstrained crystal, in VASP (32 atoms): 1,200 s on 32 vCPUs (AMD EPYC).", "r²SCAN phonons and stiffness of the strained crystal, in VASP, 4 runs (32 atoms): 2,621 to 5,841 s each on 32 vCPUs (AMD EPYC, Intel Xeon).", "PBEsol relaxation of the crystal, in VASP (2 atoms): 30 s on 16 vCPUs (AMD EPYC).", "PBEsol relaxations along the path, in VASP (2 atoms): 335 s on 16 vCPUs (Intel Xeon).", "RPBE relaxation of the crystal, in VASP (2 atoms): 28 s on 16 vCPUs (AMD EPYC).", "RPBE relaxations along the path, in VASP (2 atoms): 341 s on 16 vCPUs (AMD EPYC)."]}